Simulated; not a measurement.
{"property": "wetting of a surface by a metal: the energies of its first pseudomorphic layers", "metal": "Mg", "substrate": "bare MgO(100)", "series": ["Whole layers on bare MgO(100), by the metal", "Whole layers of Mg, by the substrate"], "slab": "The slab was cut from the bulk crystal, with 3 planes, of which the lowest is held. Its back is bare and relaxed. Its cell has 6 atoms.", "method": "Plane-wave PAW DFT, with a dipole correction, a 16×16 k-mesh shifted off Γ and 0.15 eV of Gaussian smearing, from which the energies are extrapolated to none. r²SCAN+rVV10 (cutoff 570 eV) chose the structures. PBEsol (510 eV) and rev-vdW-DF2 (510 eV) relaxed those again wherever they give a value, with no wider search. All are on r²SCAN+rVV10's lattice. In the DFT code each final energy had a search for lower electronic states with collinear spins, which doesn't try every magnetic order. There is no spin–orbit, zero-point or thermal term, and no vibrations were calculated. The free atom is in each method's lowest state, which needn't be the real atom's.", "search": "Each layer has one atom in the face's smallest cell. It was relaxed from several symmetric places on each of the lowest stacks so far. Each method then relaxed the best again from a shifted start with no symmetry, while the other places may be saddles. The face's smallest cell allows nothing with a longer period, such as a slightly denser or looser layer, a dislocation, a ripple, or an alloy or antiferromagnetic order within a layer, any of which could lie lower. The clean face is unreconstructed too, which favours wetting where the real one reconstructs.", "definitions": "A layer's energy is the best stack's with it less the best without it, for each atom, over the unstrained bulk metal. If the first is negative, a whole layer is lower than large islands on this bare surface, so the metal wets it in equilibrium. If it's positive, this pseudomorphic layer alone doesn't wet.", "known_errors": "This method missed our own mark against measurements. In r²SCAN+rVV10 the first layer's sign gave the observed growth in 29 of 35 pairs, and wrongly said 'wets' in 1 and 'does not wet' in 5, while guessing that metals alone are wetted gets 29. Most of the latter misses are cobalt's. Real growth needn't be in equilibrium, and no nitride or carbide was among those pairs. On twelve of their own faces, metals' layers, which should be zero, were within 0.04 eV of it (about 1% of their cohesive energies). The smallest cell can hold a layer that isn't stable. ", "layers'_energies_over_the_bulk_metal_eV": {"layer 1": {"r²SCAN+rVV10": 0.46, "PBEsol": 0.43, "rev-vdW-DF2": 0.41}, "layer 2": {"r²SCAN+rVV10": 0.11, "PBEsol": 0.11, "rev-vdW-DF2": 0.13}, "layer 3": {"r²SCAN+rVV10": 0.07, "PBEsol": 0.06, "rev-vdW-DF2": 0.06}}, "agreement_on_the_sign": {"layer 1": "all 3 methods agree", "layer 2": "all 3 methods agree", "layer 3": "all 3 methods agree"}, "first_layer's_change_of_the_surface_energy_J_per_m2": {"r²SCAN+rVV10": 0.83, "PBEsol": 0.78, "rev-vdW-DF2": 0.74}, "first_layer's_binding_against_free_atoms_eV": {"r²SCAN+rVV10": 1.36, "PBEsol": 1.28, "rev-vdW-DF2": 0.97}, "free_atom's_unpaired_electrons": {"r²SCAN+rVV10": 0.0, "PBEsol": 0.0, "rev-vdW-DF2": 0.0}, "bulk_metal_cohesive_energy_eV": {"r²SCAN+rVV10": 1.82, "PBEsol": 1.72, "rev-vdW-DF2": 1.37}, "in_r²SCAN+rVV10": {"surface_cell_ang": [[2.966, 0.0], [0.0, 2.966]], "bulk_metal": "hcp, with a = 3.177 Å and c = 5.141 Å", "principal_strains_of_the_layers_percent": {"against fcc (100) at the same volume per atom": [-6.3, -6.3]}, "clean_slab": {"highest_filled_and_lowest_empty_level_on_the_mesh_from_the_vacuum_eV": [-5.48, -1.31]}, "with 1 layer": {"neighbours_beneath_from_the_first_layer_up": ["1 O at 2.28 Å, and straight above O at a depth of 2.28 Å"], "top_layer's_other_places_over_this_one_eV": {"2 O at 3.56 Å and 2 Mg at 3.58 Å": 0.36, "1 Mg at 3.86 Å and 4 O at 4.36 Å, and straight above Mg at a depth of 3.86 Å": 0.42}, "Hirshfeld_moments_from_the_first_layer_up_muB": [0.0], "work_function_eV": 3.0, "atoms_ang": ["O 0.000 0.000 2.000", "Mg 1.483 1.483 2.040", "Mg 0.000 0.000 4.112", "O 1.483 1.483 4.131", "Mg 1.483 1.483 6.223", "O 0.000 0.000 6.232", "Mg 0.000 0.000 8.512"]}, "with 2 layers": {"neighbours_beneath_from_the_first_layer_up": ["1 O at 2.30 Å, and straight above O at a depth of 2.30 Å", "4 Mg at 3.10 Å, and straight above Mg at a depth of 4.59 Å"], "Hirshfeld_moments_from_the_first_layer_up_muB": [0.0, 0.0], "work_function_eV": 3.5, "atoms_ang": ["O 0.000 0.000 2.000", "Mg 1.483 1.483 2.040", "Mg 0.000 0.000 4.114", "O 1.483 1.483 4.129", "Mg 1.483 1.483 6.225", "O 0.000 0.000 6.235", "Mg 0.000 0.000 8.532", "Mg 1.483 1.483 10.820"]}, "with 3 layers": {"neighbours_beneath_from_the_first_layer_up": ["1 O at 2.32 Å, and straight above O at a depth of 2.32 Å", "4 Mg at 3.16 Å, and straight above Mg at a depth of 4.69 Å", "4 Mg at 3.18 Å, and straight above Mg at a depth of 4.74 Å"], "Hirshfeld_moments_from_the_first_layer_up_muB": [0.0, 0.0, 0.0], "work_function_eV": 3.76, "atoms_ang": ["O 0.000 0.000 2.000", "Mg 1.483 1.483 2.040", "Mg 0.000 0.000 4.116", "O 1.483 1.483 4.127", "Mg 1.483 1.483 6.227", "O 0.000 0.000 6.235", "Mg 0.000 0.000 8.554", "Mg 1.483 1.483 10.912", "Mg 2.966 2.966 13.299"]}}, "run_times": ["r²SCAN+rVV10 relaxation of a clean slab (6 atoms): 30 s on 16 vCPUs (AMD EPYC).", "r²SCAN+rVV10 relaxation of whole layers, with the search for lower states, in the DFT code, 9 runs (7 to 9 atoms): 48 to 137 s each on 8 vCPUs (AMD EPYC, Intel Xeon).", "r²SCAN+rVV10 relaxation of whole layers from a shifted start, with no symmetry, in the DFT code, 7 runs (7 to 9 atoms): 30 to 57 s each on 8 vCPUs (AMD EPYC).", "PBEsol relaxation of a clean slab (6 atoms): 5 s on 16 vCPUs (AMD EPYC).", "PBEsol relaxation of whole layers, with the search for lower states, in the DFT code, 3 runs (7 to 9 atoms): 26 to 31 s each on 8 vCPUs (AMD EPYC).", "PBEsol relaxation of whole layers from a shifted start, with no symmetry, in the DFT code, 3 runs (7 to 9 atoms): 20 to 27 s each on 8 vCPUs (AMD EPYC).", "rev-vdW-DF2 relaxation of a clean slab (6 atoms): 7 s on 16 vCPUs (AMD EPYC).", "rev-vdW-DF2 relaxation of whole layers, with the search for lower states, in the DFT code, 3 runs (7 to 9 atoms): 36 to 42 s each on 8 vCPUs (AMD EPYC).", "rev-vdW-DF2 relaxation of whole layers from a shifted start, with no symmetry, in the DFT code, 3 runs (7 to 9 atoms): 19 to 31 s each on 8 vCPUs (AMD EPYC).", "r²SCAN+rVV10 single point of a clean slab, with the search for lower states, in the DFT code (6 atoms): 23 s on 16 vCPUs (AMD EPYC).", "r²SCAN+rVV10 states of a free atom in the DFT code (1 atoms): 65 s on 8 vCPUs (AMD EPYC).", "r²SCAN+rVV10 relaxation of a bulk metal in the DFT code (2 atoms): 13 s on 8 vCPUs (AMD EPYC).", "PBEsol single point of a clean slab, with the search for lower states, in the DFT code (6 atoms): 16 s on 16 vCPUs (AMD EPYC).", "PBEsol states of a free atom in the DFT code (1 atoms): 8 s on 8 vCPUs (AMD EPYC).", "PBEsol relaxation of a bulk metal in the DFT code (2 atoms): 9 s on 8 vCPUs (AMD EPYC).", "rev-vdW-DF2 single point of a clean slab, with the search for lower states, in the DFT code (6 atoms): 17 s on 16 vCPUs (AMD EPYC).", "rev-vdW-DF2 states of a free atom in the DFT code (1 atoms): 17 s on 8 vCPUs (AMD EPYC).", "rev-vdW-DF2 relaxation of a bulk metal in the DFT code (2 atoms): 11 s on 8 vCPUs (AMD EPYC)."]}